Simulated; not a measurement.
{"formula": "GaSbS3", "space_group": "Pnma", "property": "band gap", "method": {"name": "HSE06, without phonons or spin–orbit coupling, but for the values that name the coupling", "program": "dft", "known_error": "In our tests on 150 semiconductors to which it gave 1 to 4 eV, HSE06 missed the measured gap by 0.3 eV on average, and was up to about 1 eV too narrow in ionic ones."}, "notes": ["HSE06's band edges were sought on its k-mesh, at points where the ground state's bands lie at or near their edges, and where its own levels pointed to a narrower gap. So a place that symmetry doesn't fix is usually taken from those bands, and is only rough.", "The change that spin–orbit coupling makes to the gap is from HSE06 made self-consistent with it.", "Coordinates of k are in the reciprocal axes of the conventional cell."], "structure": {"cell": {"a": 9.093, "b": 3.841, "c": 13.016}, "sites": [["Ga", "4c", 0.0933, 0.25, 0.0738], ["Sb", "4c", 0.0237, 0.25, 0.6284], ["S", "4c", 0.0529, 0.25, 0.8974], ["S", "4c", 0.148, 0.25, 0.462], ["S", "4c", 0.277, 0.25, 0.1863]], "relaxed_in": "r²SCAN+rVV10", "starting_structure": "a guess, made by putting other elements into another crystal's structure, and relaxing or resizing it with learned potentials"}, "values": {"band_gap_eV": 2.16, "gap_type": "indirect", "valence_top_at": "near k = (0, 0.12, 0)", "conduction_bottom_at": "Γ", "least_direct_gap_eV": 2.33, "least_direct_gap_at": "near k = (0, 0.08, 0)", "band_gap_with_spin_orbit_eV": 2.13, "least_direct_gap_with_spin_orbit_eV": 2.31}, "ground_state": {"method": "r²SCAN+rVV10", "program": "dft", "energy_above_hull_meV_per_atom": 33, "band_gap_eV": 1.65, "band_gap_with_spin_orbit_eV": 1.63, "magnetic_order": "none"}, "notes_on_the_results": {"notes": ["At their nearest, the two edges' k-points lie 0.20 Å⁻¹ apart."]}, "run_times": {"this_property": ["HSE06 single point with band energies, 2 runs (20 atoms): 21 s (12 k-points, bands at 3 k-points) and 35 s (24 k-points, bands at 5 k-points) on 16 vCPUs (AMD EPYC).", "HSE06+SOC single point with band energies (20 atoms, 12 k-points, bands at 3 k-points): 2.1 min on 32 vCPUs (AMD EPYC).", "Together these used 81 vCPU-minutes."]}}